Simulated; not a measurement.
{"material": "P-3m1 HfS₂(0001) on F-43m Li₂AgSb(110)", "family": "junctions of semiconductors and insulators", "design": {"substrate": "Li2AgSb", "film": "HfS2", "fit": 1}, "method": "One abrupt interface between two stoichiometric slabs in vacuum, at 0 K, with the film strained to the substrate. Indices are on the axes of each space group's standard setting. Each crystal was relaxed beforehand in r²SCAN+rVV10 in VASP. The learned potential PET-MAD ranked its faces and endings, and with D3 chose the arrangement, and but for magnetic metals and some other magnets set the film's thinning and inner displacements and each slab's far face, which DFT holds as they are. r²SCAN+rVV10 in our DFT code (PAW, 480 eV, dipole correction) relaxed up to 6 Å on each side of the interface, and the same atoms of each slab alone, for up to three pairs of endings. The values are those of the pair with the highest work of separation less the cost of its two cuts, which is the potential's less what the bare slabs gain in DFT. Band edges are those of the unstrained bulk crystals in HSE06, plus any spin–orbit shift from r²SCAN in VASP, lined up by the atoms' potentials in each slab's middle, and followed to the interface along any field there.", "check_against_measurements": {"summary": "The valence offsets were compared with published measurements on 103 pairs, whatever face was measured, and the conduction offsets on 40, many of them derived from measured gaps. They were 0.91 and 0.93 eV off (root mean square). Half of the valence offsets were within 0.38 eV, but 19 missed by over 1 eV, and the worst by 3.9 eV. Sorted afterwards, those with a face that is said to be made neutral by a partly filled plane, or with a warning of a field, did no better than predicting no change, and those with a gap of over 6 eV were about 1.2 eV off. The work and the dipole are unchecked. About a fifth of the library was added after this comparison: most of its magnets, ordered alloys and semimetals, every crystal of over 24 atoms, and those with Pr, Nd or a noble gas.", "properties": {"valence offset": {"bar": "missed, with a mean error in a change of 0.92 eV, against a bar of 0.35 and 1.76 for predicting no change", "least_change_taken_as_resolved": "0.95 eV"}, "conduction offset": {"bar": "missed, with a mean error in a change of 0.70 eV, against a bar of 0.35 and 1.42 for predicting no change", "least_change_taken_as_resolved": "0.95 eV"}}}, "known_limit": "Our DFT code often warns that a k-mesh, which is shifted off Γ, lacks the crystal's symmetry. For 107 bulk crystals with that warning, the HSE06 gaps were within 0.1 eV of VASP's. Its effect on the slabs is untested.", "warnings": ["Nothing tests how far the two crystals would react in time, or whether this interface could be grown. Other faces, endings or oxygen contents can give very different values."], "caution": "Some of these results are doubtful; see the notes after them.", "substrate": {"formula": "Li2AgSb", "space_group": "F-43m", "lattice_lengths_A": [6.583, 6.583, 6.583], "face": "(110)", "cells_in_the_ending": 1, "outer_planes_before_relaxing": "Li₂AgSb, Li₂AgSb at 2.3 Å", "on_the_relaxed_bare_face": "each element's outermost atom lies at a depth of 0.0 Å for Sb, 0.1 Å for Li and 0.5 Å for Ag", "hse06_gap_eV": 0.67, "r2scan_rvv10_gap_without_spin_orbit_coupling_eV": 0.7, "spin_orbit_coupling_included": true, "bare_ionisation_energy_eV": 3.79, "bare_electron_affinity_eV": 3.13}, "film": {"formula": "HfS2", "space_group": "P-3m1", "lattice_lengths_A": [3.63, 3.63, 5.885], "face": "(0001)", "cells_in_the_ending": 1, "outer_planes_before_relaxing": "S, Hf at 1.4 Å, S at 2.9 Å", "on_the_relaxed_bare_face": "each element's outermost atom lies at a depth of 0.0 Å for S and 1.4 Å for Hf", "note": "The lattice lengths are the unstrained crystal's, and the bare levels the strained film's.", "hse06_gap_eV": 1.85, "r2scan_rvv10_gap_without_spin_orbit_coupling_eV": 1.33, "spin_orbit_coupling_included": true, "bare_ionisation_energy_eV": 6.84, "bare_electron_affinity_eV": 4.99}, "fit": "8 cells of HfS₂(0001) on 3 of Li₂AgSb(110), with [1-100] along [001], in 91.9 Å² and 216 atoms; the film is strained by +4.7% and −3.8% in the plane and +0.2% along its normal", "values": {"valence_offset_eV": -1.97, "conduction_offset_eV": -0.79, "work_of_separation_J_per_m2": 0.63, "shortest_distance_across_A": 2.44, "interface_dipole_eV": 1.07, "alignment": "a broken gap (type III), with the lower conduction edge in HfS₂ and the higher valence edge in Li₂AgSb"}, "standard_errors": {"valence_offset_eV": 0.2, "conduction_offset_eV": 0.2, "interface_dipole_eV": 0.2}, "definitions": {"valence_offset_eV": "The film's valence edge less the substrate's.", "conduction_offset_eV": "The film's conduction edge less the substrate's.", "work_of_separation_J_per_m2": "The energy to part the interface into two relaxed slabs, with the film still strained.", "shortest_distance_across_A": "The shortest distance between an atom of the substrate and one of the film.", "interface_dipole_eV": "How far joining raises the film's levels against the substrate's, from where a common vacuum level puts them.", "standard_errors": "Rough allowances for tied endings, a field in a slab, charge in r²SCAN's bands or a semimetal's gap on the k-mesh. They aren't statistical, and leave out the method's own error."}, "search": ["the learned potential PET-MAD, with D3's dispersion, relaxed 32 placings, and has a work of separation of 0.77 J/m² for this one", "Li₂AgSb ends, before relaxing and in one cell of its face, in Li₂AgSb, Li₂AgSb at 2.3 Å", "HfS₂ ends, before relaxing and in one cell of its face, in S, Hf at 1.4 Å, S at 2.9 Å"], "other_endings": [], "bonding": "shortest distance across 2.44 Å (S–Li, the film's atom first); contacts within 1.17 times their covalent radii and 0.7 Å of both atoms' shortest: S–Li 8.7 per nm² at 2.44–2.69 Å", "structure": {"cell_A": [[0.0, 6.583, 0.0], [-13.965, 0.0, 0.0], [0.0, 0.0, 60.48]], "symbols": "Li Li Ag Sb Li Li Ag Sb Li Li Ag Sb Li Li Ag Sb Li Li Ag Sb Li Li Ag Sb Li Li Ag Sb Li Li Ag Sb Li Li Ag Sb Li Li Ag Sb Li Li Ag Sb Li Li Ag Sb Li Li Ag Sb Li Li Ag Sb Li Li Ag Sb Li Li Ag Sb Li Li Ag Sb Li Li Ag Sb Li Li Ag Sb Li Li Ag Sb Li Li Ag Sb Li Li Ag Sb Li Li Ag Sb Li Li Ag Sb Li Li Ag Sb Li Li Ag Sb Li Li Ag Sb Li Li Ag Sb Li Li Ag Sb Li Li Ag Sb S Hf S S Hf S S Hf S S Hf S S Hf S S Hf S S Hf S S Hf S S Hf S S Hf S S Hf S S Hf S S Hf S S Hf S S Hf S S Hf S S Hf S S Hf S S Hf S S Hf S S Hf S S Hf S S Hf S S Hf S S Hf S S Hf S S Hf S S Hf S S Hf S S Hf S S Hf S S Hf S", "substrate_atoms": 120, "positions_from_the_learned_potential_A": [[-6.98, 3.53, 8.01], [-9.31, 1.51, 8.24], [-6.98, 6.36, 8.34], [-9.31, 4.94, 7.91], [-9.31, 6.46, 10.36], [-6.98, 4.83, 10.5], [-9.31, 3.37, 10.34], [-6.98, 1.7, 10.33], [-6.98, 3.29, 12.7], [-9.31, 1.65, 12.7], [-6.98, 0.0, 12.7], [-9.31, 4.94, 12.7], [-9.31, 6.58, 15.03], [-6.98, 4.94, 15.03], [-9.31, 3.29, 15.03], [-6.98, 1.65, 15.03], [-6.98, 3.29, 17.35], [-9.31, 1.65, 17.35], [-6.98, 0.0, 17.35], [-9.31, 4.94, 17.35], [-9.31, 0.0, 19.68], [-6.98, 4.94, 19.68], [-9.31, 3.29, 19.68], [-6.98, 1.65, 19.68], [-6.98, 3.29, 22.01], [-9.31, 1.65, 22.01], [-6.98, 0.0, 22.01], [-9.31, 4.94, 22.01], [-9.31, 0.0, 24.34], [-6.98, 4.94, 24.34], [-9.31, 3.29, 24.34], [-6.98, 1.65, 24.34], [-6.95, 3.26, 26.7], [-9.27, 1.33, 26.84], [-6.97, 6.56, 26.58], [-9.29, 4.96, 26.69], [-9.27, 0.78, 30.55], [-6.96, 5.18, 29.0], [-9.3, 3.06, 28.71], [-6.96, 1.58, 28.89], [-2.33, 3.53, 8.01], [-4.65, 1.51, 8.24], [-2.33, 6.36, 8.34], [-4.65, 4.94, 7.91], [-4.65, 6.46, 10.36], [-2.33, 4.83, 10.5], [-4.66, 3.37, 10.34], [-2.33, 1.7, 10.33], [-2.33, 3.29, 12.7], [-4.65, 1.65, 12.7], [-2.33, 0.0, 12.7], [-4.65, 4.94, 12.7], [-4.65, 6.58, 15.03], [-2.33, 4.94, 15.03], [-4.65, 3.29, 15.03], [-2.33, 1.65, 15.03], [-2.33, 3.29, 17.35], [-4.65, 1.65, 17.35], [-2.33, 0.0, 17.35], [-4.65, 4.94, 17.35], [-4.65, 0.0, 19.68], [-2.33, 4.94, 19.68], [-4.65, 3.29, 19.68], [-2.33, 1.65, 19.68], [-2.33, 3.29, 22.01], [-4.65, 1.65, 22.01], [-2.33, 0.0, 22.01], [-4.65, 4.94, 22.01], [-4.65, 0.0, 24.34], [-2.33, 4.94, 24.34], [-4.65, 3.29, 24.34], [-2.33, 1.65, 24.34], [-2.3, 3.37, 26.83], [-4.62, 1.33, 26.81], [-2.3, 6.54, 26.65], [-4.65, 4.99, 26.64], [-4.69, 1.08, 30.45], [-2.21, 5.56, 30.14], [-4.63, 3.11, 28.63], [-2.3, 1.6, 28.93], [-11.64, 3.53, 8.01], [-13.96, 1.51, 8.24], [-11.64, 6.36, 8.34], [-13.96, 4.94, 7.91], [-13.96, 6.46, 10.36], [-11.64, 4.83, 10.5], [-0.0, 3.37, 10.34], [-11.64, 1.7, 10.33], [-11.64, 3.29, 12.7], [0.0, 1.65, 12.7], [-11.64, 0.0, 12.7], [0.0, 4.94, 12.7], [0.0, 6.58, 15.03], [-11.64, 4.94, 15.03], [0.0, 3.29, 15.03], [-11.64, 1.65, 15.03], [-11.64, 3.29, 17.35], [0.0, 1.65, 17.35], [-11.64, 0.0, 17.35], [0.0, 4.94, 17.35], [0.0, 0.0, 19.68], [-11.64, 4.94, 19.68], [0.0, 3.29, 19.68], [-11.64, 1.65, 19.68], [-11.64, 3.29, 22.01], [0.0, 1.65, 22.01], [-11.64, 0.0, 22.01], [0.0, 4.94, 22.01], [0.0, 0.0, 24.34], [-11.64, 4.94, 24.34], [0.0, 3.29, 24.34], [-11.64, 1.65, 24.34], [-11.61, 3.26, 26.71], [-13.94, 1.32, 26.82], [-11.59, 6.58, 26.59], [-13.92, 5.0, 26.62], [-13.93, 1.23, 30.51], [-11.62, 5.2, 29.02], [-13.95, 3.13, 28.6], [-11.63, 1.58, 28.91], [-5.66, 0.13, 52.57], [-3.92, 1.27, 51.14], [-3.92, 5.69, 49.71], [-5.66, 0.24, 46.7], [-3.92, 1.37, 45.27], [-3.92, 5.79, 43.84], [-5.66, 0.24, 40.8], [-3.92, 1.37, 39.37], [-3.92, 5.79, 37.94], [-5.68, 0.34, 34.97], [-3.91, 1.56, 33.66], [-3.91, 5.94, 32.07], [-9.15, 0.13, 52.57], [-7.41, 1.27, 51.14], [-7.41, 5.69, 49.71], [-9.15, 0.24, 46.7], [-7.41, 1.37, 45.27], [-7.41, 5.79, 43.84], [-9.15, 0.24, 40.8], [-7.41, 1.37, 39.37], [-7.41, 5.79, 37.94], [-9.16, 0.34, 34.96], [-7.41, 1.49, 33.57], [-7.42, 5.91, 32.04], [-7.41, 3.42, 52.57], [-5.67, 4.56, 51.14], [-5.66, 2.4, 49.71], [-7.41, 3.53, 46.7], [-5.66, 4.66, 45.27], [-5.66, 2.5, 43.84], [-7.41, 3.53, 40.8], [-5.66, 4.66, 39.37], [-5.66, 2.5, 37.94], [-7.42, 3.64, 34.96], [-5.68, 4.79, 33.56], [-5.63, 2.63, 32.13], [-12.64, 0.13, 52.57], [-10.9, 1.27, 51.14], [-10.9, 5.69, 49.71], [-12.64, 0.24, 46.7], [-10.9, 1.37, 45.27], [-10.9, 5.79, 43.84], [-12.64, 0.24, 40.8], [-10.9, 1.37, 39.37], [-10.9, 5.79, 37.94], [-12.64, 0.34, 34.99], [-10.91, 1.5, 33.59], [-10.91, 5.92, 32.05], [-10.9, 3.42, 52.57], [-9.16, 4.56, 51.14], [-9.16, 2.4, 49.71], [-10.9, 3.53, 46.7], [-9.15, 4.66, 45.27], [-9.15, 2.5, 43.84], [-10.9, 3.53, 40.8], [-9.15, 4.66, 39.37], [-9.15, 2.5, 37.94], [-10.91, 3.65, 34.97], [-9.16, 4.78, 33.55], [-9.17, 2.63, 32.1], [-2.17, 0.13, 52.57], [-0.43, 1.27, 51.14], [-0.43, 5.69, 49.71], [-2.17, 0.24, 46.7], [-0.43, 1.37, 45.27], [-0.43, 5.79, 43.84], [-2.17, 0.24, 40.8], [-0.43, 1.37, 39.37], [-0.43, 5.79, 37.94], [-2.19, 0.36, 35.04], [-0.45, 1.57, 33.69], [-0.45, 5.95, 32.08], [-0.43, 3.42, 52.57], [-12.65, 4.56, 51.14], [-12.65, 2.4, 49.71], [-0.43, 3.53, 46.7], [-12.64, 4.66, 45.27], [-12.64, 2.5, 43.84], [-0.43, 3.53, 40.8], [-12.64, 4.66, 39.37], [-12.64, 2.5, 37.94], [-0.42, 3.72, 35.04], [-12.64, 4.8, 33.57], [-12.69, 2.63, 32.15], [-3.92, 3.42, 52.57], [-2.17, 4.56, 51.14], [-2.17, 2.4, 49.71], [-3.92, 3.53, 46.7], [-2.17, 4.66, 45.27], [-2.17, 2.5, 43.84], [-3.92, 3.53, 40.8], [-2.17, 4.66, 39.37], [-2.17, 2.5, 37.94], [-3.94, 3.7, 35.02], [-2.18, 4.8, 33.61], [-2.16, 2.65, 32.19]], "relaxed_positions_A": [[-6.98, 3.53, 8.01], [-9.31, 1.51, 8.24], [-6.98, 6.36, 8.34], [-9.31, 4.94, 7.91], [-9.31, 6.46, 10.36], [-6.98, 4.83, 10.5], [-9.31, 3.37, 10.34], [-6.98, 1.7, 10.33], [-6.98, 3.29, 12.7], [-9.31, 1.65, 12.7], [-6.98, 0.0, 12.7], [-9.31, 4.94, 12.7], [-9.31, 6.58, 15.03], [-6.98, 4.94, 15.03], [-9.31, 3.29, 15.03], [-6.98, 1.65, 15.03], [-6.98, 3.29, 17.35], [-9.31, 1.65, 17.35], [-6.98, 0.0, 17.35], [-9.31, 4.94, 17.35], [-9.31, 0.0, 19.68], [-6.98, 4.94, 19.68], [-9.31, 3.29, 19.68], [-6.98, 1.65, 19.68], [-6.98, 3.29, 22.01], [-9.31, 1.65, 22.01], [-6.98, 0.0, 22.01], [-9.31, 4.94, 22.01], [-9.31, 0.0, 24.34], [-6.98, 4.94, 24.34], [-9.31, 3.29, 24.34], [-6.98, 1.65, 24.34], [-6.96, 3.26, 26.7], [-9.28, 1.33, 26.88], [-6.97, 6.56, 26.57], [-9.29, 4.96, 26.68], [-9.28, 0.79, 30.51], [-6.96, 5.16, 29.03], [-9.29, 3.12, 28.74], [-6.97, 1.59, 28.89], [-2.33, 3.53, 8.01], [-4.65, 1.51, 8.24], [-2.33, 6.36, 8.34], [-4.65, 4.94, 7.91], [-4.65, 6.46, 10.36], [-2.33, 4.83, 10.5], [-4.66, 3.37, 10.34], [-2.33, 1.7, 10.33], [-2.33, 3.29, 12.7], [-4.65, 1.65, 12.7], [-2.33, 0.0, 12.7], [-4.65, 4.94, 12.7], [-4.65, 6.58, 15.03], [-2.33, 4.94, 15.03], [-4.65, 3.29, 15.03], [-2.33, 1.65, 15.03], [-2.33, 3.29, 17.35], [-4.65, 1.65, 17.35], [-2.33, 0.0, 17.35], [-4.65, 4.94, 17.35], [-4.65, 0.0, 19.68], [-2.33, 4.94, 19.68], [-4.65, 3.29, 19.68], [-2.33, 1.65, 19.68], [-2.33, 3.29, 22.01], [-4.65, 1.65, 22.01], [-2.33, 0.0, 22.01], [-4.65, 4.94, 22.01], [-4.65, 0.0, 24.34], [-2.33, 4.94, 24.34], [-4.65, 3.29, 24.34], [-2.33, 1.65, 24.34], [-2.3, 3.38, 26.83], [-4.62, 1.32, 26.85], [-2.31, 6.52, 26.65], [-4.66, 4.98, 26.63], [-4.68, 1.08, 30.47], [-2.21, 5.53, 30.15], [-4.63, 3.14, 28.65], [-2.3, 1.61, 28.93], [-11.64, 3.53, 8.01], [-13.96, 1.51, 8.24], [-11.64, 6.36, 8.34], [-13.96, 4.94, 7.91], [-13.96, 6.46, 10.36], [-11.64, 4.83, 10.5], [-0.0, 3.37, 10.34], [-11.64, 1.7, 10.33], [-11.64, 3.29, 12.7], [0.0, 1.65, 12.7], [-11.64, 0.0, 12.7], [0.0, 4.94, 12.7], [0.0, 6.58, 15.03], [-11.64, 4.94, 15.03], [0.0, 3.29, 15.03], [-11.64, 1.65, 15.03], [-11.64, 3.29, 17.35], [0.0, 1.65, 17.35], [-11.64, 0.0, 17.35], [0.0, 4.94, 17.35], [0.0, 0.0, 19.68], [-11.64, 4.94, 19.68], [0.0, 3.29, 19.68], [-11.64, 1.65, 19.68], [-11.64, 3.29, 22.01], [0.0, 1.65, 22.01], [-11.64, 0.0, 22.01], [0.0, 4.94, 22.01], [0.0, 0.0, 24.34], [-11.64, 4.94, 24.34], [0.0, 3.29, 24.34], [-11.64, 1.65, 24.34], [-11.62, 3.25, 26.7], [-13.95, 1.31, 26.85], [-11.6, 6.57, 26.58], [-13.92, 4.99, 26.62], [-13.91, 1.21, 30.52], [-11.62, 5.18, 29.04], [-13.94, 3.15, 28.62], [-11.62, 1.6, 28.9], [-5.67, 0.13, 52.65], [-3.93, 1.27, 51.22], [-3.93, 5.69, 49.79], [-5.67, 0.24, 46.78], [-3.92, 1.36, 45.35], [-3.92, 5.79, 43.92], [-5.67, 0.24, 40.88], [-3.92, 1.36, 39.45], [-3.92, 5.79, 38.02], [-5.68, 0.34, 35.01], [-3.91, 1.57, 33.7], [-3.91, 5.94, 32.09], [-9.16, 0.13, 52.65], [-7.42, 1.27, 51.22], [-7.42, 5.69, 49.79], [-9.16, 0.24, 46.78], [-7.41, 1.36, 45.35], [-7.41, 5.79, 43.92], [-9.16, 0.24, 40.88], [-7.41, 1.36, 39.45], [-7.41, 5.79, 38.02], [-9.16, 0.33, 34.99], [-7.41, 1.5, 33.59], [-7.42, 5.91, 32.06], [-7.41, 3.42, 52.65], [-5.67, 4.56, 51.22], [-5.67, 2.4, 49.79], [-7.41, 3.53, 46.78], [-5.67, 4.66, 45.35], [-5.67, 2.5, 43.92], [-7.41, 3.53, 40.88], [-5.67, 4.66, 39.45], [-5.67, 2.5, 38.02], [-7.42, 3.64, 34.99], [-5.68, 4.79, 33.58], [-5.64, 2.63, 32.15], [-12.65, 0.13, 52.65], [-10.91, 1.27, 51.22], [-10.91, 5.69, 49.79], [-12.65, 0.24, 46.78], [-10.91, 1.36, 45.35], [-10.91, 5.79, 43.92], [-12.65, 0.24, 40.88], [-10.91, 1.36, 39.45], [-10.91, 5.79, 38.02], [-12.64, 0.34, 35.03], [-10.92, 1.51, 33.61], [-10.92, 5.92, 32.07], [-10.91, 3.42, 52.65], [-9.16, 4.56, 51.22], [-9.16, 2.4, 49.79], [-10.91, 3.53, 46.78], [-9.16, 4.66, 45.35], [-9.16, 2.5, 43.92], [-10.91, 3.53, 40.88], [-9.16, 4.66, 39.45], [-9.16, 2.5, 38.02], [-10.9, 3.65, 35.01], [-9.16, 4.79, 33.56], [-9.17, 2.62, 32.11], [-2.18, 0.13, 52.65], [-0.44, 1.27, 51.22], [-0.43, 5.69, 49.79], [-2.18, 0.24, 46.78], [-0.43, 1.36, 45.35], [-0.43, 5.79, 43.92], [-2.18, 0.24, 40.88], [-0.43, 1.36, 39.45], [-0.43, 5.79, 38.02], [-2.19, 0.36, 35.07], [-0.45, 1.58, 33.72], [-0.46, 5.95, 32.1], [-0.43, 3.42, 52.65], [-12.65, 4.56, 51.22], [-12.65, 2.4, 49.79], [-0.43, 3.53, 46.78], [-12.65, 4.66, 45.35], [-12.65, 2.5, 43.92], [-0.43, 3.53, 40.88], [-12.65, 4.66, 39.45], [-12.65, 2.5, 38.02], [-0.42, 3.72, 35.08], [-12.64, 4.8, 33.58], [-12.69, 2.63, 32.17], [-3.92, 3.42, 52.65], [-2.18, 4.56, 51.22], [-2.18, 2.4, 49.79], [-3.92, 3.53, 46.78], [-2.18, 4.66, 45.35], [-2.18, 2.5, 43.92], [-3.92, 3.53, 40.88], [-2.18, 4.66, 39.45], [-2.18, 2.5, 38.02], [-3.95, 3.7, 35.07], [-2.18, 4.8, 33.64], [-2.17, 2.65, 32.23]], "largest_force_eV_per_A": 0.031}, "notes_on_the_results": {"warnings": ["The slab of Li₂AgSb carries a field, by which its levels are put 0.22 eV higher at the interface than in its middle. The values are less sure for that.", "In r²SCAN's narrower gaps the two crystals' bands overlap, so charge that passes between them may make the offsets too small.", "The joined cell has rearranged, moving an atom of Li in Li₂AgSb by 2.0 Å, and another search could end elsewhere."]}, "run_times": ["structure search with the learned potential PET-MAD and D3 (216 atoms): 308 s on 16 vCPUs (Intel Xeon).", "r²SCAN+rVV10 potentials and edges of a bulk crystal in our DFT code, 2 runs (3 to 4 atoms): 5 to 6 s each on 16 vCPUs (AMD EPYC).", "HSE06 band edges of a bulk crystal in our DFT code, 2 runs (3 to 4 atoms): 8 to 9 s each on 16 vCPUs (AMD EPYC).", "r²SCAN+rVV10 relaxation of a slab in our DFT code, 3 runs (96 to 216 atoms): 214 to 1,021 s each on 16 vCPUs (AMD EPYC, Intel Xeon).", "r²SCAN+rVV10 single point of a slab in our DFT code, 3 runs (96 to 216 atoms): 70 to 411 s each on 16 vCPUs (AMD EPYC)."]}